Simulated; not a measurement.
{"series": "Adsorption of compounds of Al on hydroxylated bixbyite In₂O₃(111), with 3.4 bridging OH per nm²", "what_changes": "the ligands", "about": "These values are gathered from the members' own records, and the series may have further members that aren't given here. A pair of members is compared in the methods that have both. The methods disagree on it if two put it in opposite orders, each by more than any stated margin, and it's otherwise too close to tell if one is within that margin. Signs are counted likewise. A percentage is null where the mean size is within the margin. Agreement between methods doesn't show that they're right.", "quantities": [{"quantity": "adsorption energy, in eV", "methods_and_checks": ["Plane-wave PAW DFT, with one adsorbate in a periodic slab's cell. A learned potential proposed the poses, r²SCAN+rVV10 relaxed the best, and the other functionals took its lowest structure, which they relaxed again on metals and left as it was elsewhere, so another form may be lower in them. Each value is for the lowest structure found in which the adsorbate stays whole, counted from the clean slab and the free adsorbate, and is negative for binding. A member that reacted in every start, or in effect in its lowest structure, is missing. Reactions weren't searched for and no barrier was calculated, so a member with no remark on a lower product may be only metastable too. Members can also differ in their cell, as each one's coverage shows, and unlike surfaces in their slab's thickness and in how fully they're ended."], "members": [{"member": "AlCl3", "note": "0.6 per nm²; Al bonded to the surface's O at 1.76 Å, hydrogen-bonded; counted from the monomer, though its vapour can be largely dimers; the search also met a lower product of a reaction, at -3.80 eV in r²SCAN+rVV10; its class is unchecked against measurements", "r²SCAN+rVV10": -3.27, "rev-vdW-DF2": -2.82, "RPBE-D3": -2.66, "HSE06-D3": -3.43, "ωB97M-V": -3.32}, {"member": "AlMe2Cl", "note": "0.6 per nm²; Al bonded to the surface's O at 1.81 Å; counted from the monomer, though its vapour can be largely dimers; the search also met a lower product of a reaction, at -2.85 eV in r²SCAN+rVV10; that product may have a partly filled band, so its energy may depend more than usual on the coverage; its class is unchecked against measurements; its own record has a doubt", "r²SCAN+rVV10": -2.72, "rev-vdW-DF2": -2.28, "RPBE-D3": -2.12, "HSE06-D3": -2.82, "ωB97M-V": -2.76}, {"member": "AlMe3", "note": "0.6 per nm²; Al bonded to the surface's O at 1.84 Å; counted from the monomer, though its vapour can be largely dimers; the search also met a lower product of a reaction, at -2.59 eV in r²SCAN+rVV10; that product may have a partly filled band, so its energy may depend more than usual on the coverage; its class is unchecked against measurements; its own record has a doubt", "r²SCAN+rVV10": -2.19, "rev-vdW-DF2": -1.73, "RPBE-D3": -1.59, "HSE06-D3": -2.24, "ωB97M-V": -2.2}, {"member": "AlMe2(OiPr)", "note": "0.6 per nm²; Al bonded to the surface's O at 1.82 Å, hydrogen-bonded; counted from the monomer, though its vapour can be largely dimers; its class is unchecked against measurements", "r²SCAN+rVV10": -3.08, "rev-vdW-DF2": -2.52, "RPBE-D3": -2.38, "HSE06-D3": -3.12, "ωB97M-V": -3.11}, {"member": "AlEt3", "note": "0.6 per nm²; Al bonded to the surface's O at 1.86 Å; counted from the monomer, though its vapour can be largely dimers; the search also met a lower product of a reaction, at -3.07 eV in r²SCAN+rVV10; that product may have a partly filled band, so its energy may depend more than usual on the coverage; its class is unchecked against measurements; its own record has a doubt", "r²SCAN+rVV10": -2.29, "rev-vdW-DF2": -1.81, "RPBE-D3": -1.7, "HSE06-D3": -2.37, "ωB97M-V": -2.32}], "agreement": {"margin": 0.05, "all methods": {"on_each_member's_sign": {"agree": 5, "disagree": 0}, "on_each_pair's_order": {"agree": 10, "disagree": 0}}, "rev-vdW-DF2 against r²SCAN+rVV10": {"on_each_member's_sign": {"agree": 5, "disagree": 0}, "on_each_pair's_order": {"agree": 10, "disagree": 0}, "mean_difference": 0.478, "mean_absolute_difference_as_percent_of_the_mean_size": 17.6, "mean_absolute_difference_in_changes_between_members_as_percent_of_their_mean_size": 9.2}, "RPBE-D3 against r²SCAN+rVV10": {"on_each_member's_sign": {"agree": 5, "disagree": 0}, "on_each_pair's_order": {"agree": 10, "disagree": 0}, "mean_difference": 0.62, "mean_absolute_difference_as_percent_of_the_mean_size": 22.9, "mean_absolute_difference_in_changes_between_members_as_percent_of_their_mean_size": 7.8}, "HSE06-D3 against r²SCAN+rVV10": {"on_each_member's_sign": {"agree": 5, "disagree": 0}, "on_each_pair's_order": {"agree": 10, "disagree": 0}, "mean_difference": -0.086, "mean_absolute_difference_as_percent_of_the_mean_size": 3.2, "mean_absolute_difference_in_changes_between_members_as_percent_of_their_mean_size": 9.8}, "ωB97M-V against r²SCAN+rVV10": {"on_each_member's_sign": {"agree": 5, "disagree": 0}, "on_each_pair's_order": {"agree": 10, "disagree": 0}, "mean_difference": -0.032, "mean_absolute_difference_as_percent_of_the_mean_size": 1.2, "mean_absolute_difference_in_changes_between_members_as_percent_of_their_mean_size": 3.1}}}]}